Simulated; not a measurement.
{"series": "Local modes of P_Si–P_Si in β-Si₃N₄, by charge", "what_changes": "the charge", "about": "These values are gathered from the members' own records, and the series may have further members that aren't given here. A pair of members is compared in the methods that have both. The methods disagree on it if two put it in opposite orders, each by more than any stated margin, and it's otherwise too close to tell if one is within that margin. Signs are counted likewise. A percentage is null where the mean size is within the margin. Agreement between methods doesn't show that they're right.", "quantities": [{"quantity": "the harmonic wavenumber of the highest local vibrational mode of the defect's light atoms and their neighbours, in cm⁻¹", "methods_and_checks": ["Plane-wave PAW DFT in VASP, by finite displacements, in cells of 64 to 224 sites. Each method relaxes the defect itself, on one fixed lattice. A mode counts as local only outside the host's phonon bands, so a defect with none may still vibrate faster than one whose mode lies in a gap between them. Another method's value is for the mode that is highest in r²SCAN, though it may not be that method's own highest. It's r²SCAN's value times their ratio, which may be from a smaller cell or fewer k-points. A small v is a vacancy. For modes of heavier atoms, r²SCAN passed a check against 45 measured lines in semiconductors, with none in an oxide. It found no mode for one. Its harmonic values of the rest were 2.0% off on average and 9% at worst, and its changes between defects in one host were 8% off, with the right sign in 269 of the 270 that were over 3%. HSE06 was about 2% off, and PBEsol and RPBE 3 to 4% too low."], "members": [{"member": "-2", "note": "In r²SCAN it lies 15% above the host's phonon bands. The light atom with the largest share is P (17%), which is nearest to N at 1.53 Å and N at 1.69 Å.", "r²SCAN": 1295.0, "HSE06": 1303.0, "PBEsol": 1265.0, "RPBE": 1263.0}, {"member": "0", "note": "In r²SCAN it lies 13% above the host's phonon bands. The light atom with the largest share is P (18%), which is nearest to N at 1.54 Å and N at 1.70 Å.", "r²SCAN": 1263.0, "HSE06": 1273.0, "PBEsol": 1235.0, "RPBE": 1232.0}], "agreement": {"margin": 10.0, "all methods": {"on_each_member's_sign": {"agree": 2, "disagree": 0}, "on_each_pair's_order": {"agree": 1, "disagree": 0}}, "HSE06 against r²SCAN": {"on_each_member's_sign": {"agree": 2, "disagree": 0}, "on_each_pair's_order": {"agree": 1, "disagree": 0}, "mean_difference": 9.0, "mean_absolute_difference_as_percent_of_the_mean_size": 0.7, "mean_absolute_difference_in_changes_between_members_as_percent_of_their_mean_size": 6.2}, "PBEsol against r²SCAN": {"on_each_member's_sign": {"agree": 2, "disagree": 0}, "on_each_pair's_order": {"agree": 1, "disagree": 0}, "mean_difference": -29.0, "mean_absolute_difference_as_percent_of_the_mean_size": 2.3, "mean_absolute_difference_in_changes_between_members_as_percent_of_their_mean_size": 6.2}, "RPBE against r²SCAN": {"on_each_member's_sign": {"agree": 2, "disagree": 0}, "on_each_pair's_order": {"agree": 1, "disagree": 0}, "mean_difference": -31.5, "mean_absolute_difference_as_percent_of_the_mean_size": 2.5, "mean_absolute_difference_in_changes_between_members_as_percent_of_their_mean_size": 3.1}}}]}